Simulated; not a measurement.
{"formula": "Y4CoB14", "space_group": "P4/mnc", "property": "Bader charges", "method": {"name": "r²SCAN, with Bader's analysis of the density", "program": "our DFT code", "known_error": "In our tests on over 100 crystals, our DFT code's and VASP's mean charges of an element differed by 0.01 e in the median, and by about 0.3 e at most, in perchlorates, where our DFT code's match a calculation with all the electrons."}, "notes": ["A Bader charge is not an oxidation state: in a salt it's usually smaller, and in an alloy it also counts how the atoms share the space.", "Our own script averages the atoms' charges, and gives any maximum of the density on a bond between two like atoms of a non-metal or metalloid to those atoms.", "Electrons between the atoms, as in an electride, count as an atom's unless the density has a maximum there."], "values": {"mean_charges_e": {"Y": 1.79, "Co": -0.05, "B": -0.51}, "mean_basin_volumes_Å3": {"Y": 13.2, "Co": 10.5, "B": 9.4}}, "structure": {"cell": {"a": 7.218, "c": 7.497}, "sites": [["Y", "8h", 0.1929, 0.3295, 0], ["Co", "2a", 0, 0, 0], ["B", "4e", 0, 0, 0.3882], ["B", "8g", 0.0885, 0.5885, 0.25], ["B", "16i", 0.0386, 0.8265, 0.2301]], "relaxed_in": "r²SCAN", "starting_structure": "a guess, made by putting other elements into another crystal's structure, and relaxing or resizing it with learned potentials"}, "ground_state": {"method": "r²SCAN", "program": "our DFT code", "energy_above_hull_meV_per_atom": 0, "magnetic_order": "none"}, "run_times": {"this_property": ["Our DFT code, r²SCAN single point with Bader charges (38 atoms, 250 k-points): 29 s on 16 vCPUs (AMD EPYC)."]}}